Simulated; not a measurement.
{"title": "S (adatom) + Si (top layer) → S (top layer) + Si (adatom), on Si(001)-2×1, strained by +1.5% in its plane", "sort": "incorporation of an adatom", "process": "epitaxy on Si from the vapour, or its doping, pretreatment or contamination", "equation": "S (adatom) + Si (top layer) → S (top layer) + Si (adatom)", "surface": "Si(001)-2×1, strained by +1.5% in its plane: rows of dimers, eight to a cell. It is clean.", "series": [{"series": "incorporation of an adatom, as the strain changes (dopant: S; crystal: Si; face: (001)-2×1; cover: none)", "what_changes": "the strain", "here": "strained by +1.5% in its plane"}, {"series": "incorporation of an adatom, as the dopant changes (crystal: Si; face: (001)-2×1; cover: none; strain: strained by +1.5% in its plane)", "what_changes": "the dopant", "here": "S"}], "method": {"slab": "The slab has 7 atomic layers, and was built, before its strain, at the bulk's r²SCAN+rVV10 lattice constants. Its lowest two layers are held, as is the underside's ending of H. The top's reconstruction and cover were chosen, and weren't tested against others. For this record DFT relaxed all but the 64 held atoms of the slab's 145 (Si₁₁₂H₃₂S), in a periodic cell of 15.61 by 15.61 Å at 90° (2.44 nm²) that is 22.5 Å high.", "dft": "Plane-wave PAW DFT in our DFT code, with a cutoff of 510 eV (around which the plane waves fade out), the single k-point (0.25, 0.25), Gaussian smearing of 0.02 eV and a dipole correction. Structures were converged on r²SCAN+rVV10's own forces, to 0.03 eV/Å unless a doubt says otherwise, by our optimiser, in which a learned potential only chooses the next point. Each energy is then a single point with a search for lower electronic states, magnetic ones included. The values in HSE06-D3(BJ), rev-vdW-DF2 and RPBE are such single points on r²SCAN+rVV10's structures, and not those methods' own minima or saddles. RPBE has no dispersion term, so can put a state that dispersion binds, as it does a large adsorbed molecule, far too high.", "search": "Where a state's sites or forms were searched, that was done with the potential PET-MAD (PET-MAD-S 1.6, learned from r²SCAN without spin), with D3(BJ) added. DFT relaxed the lowest few, and its lowest is given, passing over any that were seen to have split or swapped atoms. A lower form may exist."}, "known_errors": ["This sort of energy hasn't been checked against measurements.", "On our structures, mostly of non-metals, VASP's single points repeated 133 of r²SCAN+rVV10's barriers to 0.008 eV on average (1% of their mean size), and 159 reaction energies to 0.012 eV (1%). A finer k-mesh moved such values by under 0.01 eV on average (under 1%), and by 0.17 eV at most.", "Energies are electronic ones, extrapolated to no smearing, with no zero-point, thermal or entropy terms and no spin–orbit coupling. They hold for this slab and coverage, and the slab's size wasn't varied for this case."], "values": [{"quantity": "incorporation energy", "definition": "The change in energy as an adatom of S and one Si atom of the top layer swap roles, which is negative where that is favoured. Each adatom is in the lowest place that was found near the site, other than those in which it enters the lattice, which can be lower. No path between the two was calculated.", "eV": {"HSE06-D3(BJ)": 0.95, "rev-vdW-DF2": 0.65, "RPBE": 0.82}}], "notes": ["HSE06-D3(BJ)'s values are less sure, since the program warned of the state “S as an adatom” and the state “S in the top layer, and the Si atom that it displaced as an adatom nearby” (dispersion reference change)."], "states": {"about": "All of these are r²SCAN+rVV10's, unless a key names another method. An atom's number is its place in the cell, and a bonded neighbour is any atom within about 1.3 times the sum of the covalent radii, which at a saddle can be a mere contact. Bader's charges are left out where their basins were doubtful, and on a slab with covalent bonds between like atoms, where their signs can mislead. Löwdin's are on another scale, and are too positive by the electrons that their orbitals miss, as their mean shows. A slab's gap and edges are those of the whole thin slab at its k-points, surface states and underside included, so they aren't the material's own. Those points omit Γ, so they can overstate even the slab's gap, and serve only to compare states. The dipole is the whole cell's, and is positive where its positive end is on top.", "each": [{"state": "S as an adatom", "formula": "Si₁₁₂H₃₂S", "forms_relaxed_by_dft": 7, "bonded_neighbours_Å": {"S145": "Si15 2.15, Si16 2.19", "Si11": "Si12 2.32, Si23 2.33, Si27 2.34"}, "loewdin_charges_e": {"S145": -0.23, "Si11": 0.24, "mean of all atoms": 0.04}, "gap_eV": {"r²SCAN+rVV10": 0.48}, "band_edges_from_the_vacuum_eV": {"r²SCAN+rVV10": {"highest_filled": -5.32, "lowest_empty": -4.84}, "HSE06-D3(BJ)": {"highest_filled": -5.49, "lowest_empty": -4.64}}, "dipole_e_Å": -0.38, "positions_Å": "Si11 8.86 7.74 14.45; Si12 11.07 7.79 15.14; Si15 8.69 11.70 14.68; Si16 10.99 11.70 14.70; Si23 7.92 5.73 13.73; Si27 7.90 9.73 13.68; S145 9.80 11.70 16.53"}, {"state": "S in the top layer, and the Si atom that it displaced as an adatom nearby", "formula": "Si₁₁₂H₃₂S", "forms_relaxed_by_dft": 8, "bonded_neighbours_Å": {"Si145": "Si9 2.37, Si13 2.38, Si25 2.41", "S11": "Si27 2.31, Si23 2.32, Si12 2.45"}, "loewdin_charges_e": {"Si145": -0.01, "S11": -0.14, "mean of all atoms": 0.04}, "gap_eV": {"r²SCAN+rVV10": 0.39, "HSE06-D3(BJ)": 0.71}, "band_edges_from_the_vacuum_eV": {"r²SCAN+rVV10": {"highest_filled": -5.2, "lowest_empty": -4.81}, "HSE06-D3(BJ)": {"highest_filled": -5.34, "lowest_empty": -4.63}}, "dipole_e_Å": -0.36, "positions_Å": "Si9 16.54 7.96 14.88; S11 8.46 7.80 14.75; Si12 10.87 7.82 15.18; Si13 16.37 11.52 14.91; Si23 7.98 5.84 13.62; Si25 15.61 9.73 13.46; Si27 8.00 9.76 13.62; Si145 15.19 9.66 15.83"}]}, "run_times": ["relaxations with the learned potential PET-MAD and D3(BJ), 2 runs (145 atoms): 165 to 550 s each on 8 vCPUs (AMD EPYC, Intel Xeon).", "r²SCAN+rVV10 relaxation in our DFT code, with the learned potential PET-MAD choosing the steps, 16 runs (145 atoms): 83 to 402 s each on 16 vCPUs (AMD EPYC).", "r²SCAN+rVV10 single point in our DFT code, with a search for lower electronic states, 16 runs (145 atoms): 157 to 704 s each on 16 vCPUs (AMD EPYC).", "rev-vdW-DF2 single point in our DFT code, with a search for lower electronic states, 2 runs (145 atoms): 75 to 111 s each on 16 vCPUs (AMD EPYC).", "RPBE single point in our DFT code, with a search for lower electronic states, 2 runs (145 atoms): 76 to 132 s each on 16 vCPUs (AMD EPYC).", "HSE06-D3(BJ) single point in our DFT code, with a search for lower electronic states, 2 runs (145 atoms): 20 to 24 s each on one H200."]}